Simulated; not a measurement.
{"material": "I4/mmm HfH₂(112) on P4₃2₁2 Y₂Ge₂O₇(001)", "family": "metals on semiconductors and insulators", "design": {"substrate": "Y2Ge2O7", "film": "HfH2", "fit": 1}, "method": "One abrupt interface between two stoichiometric slabs in vacuum, at 0 K, with the film strained to the substrate. Indices are on the axes of each space group's standard setting. Each crystal was relaxed beforehand in r²SCAN+rVV10 in VASP. The learned potential PET-MAD ranked its faces and endings, and with D3 chose the arrangement, and but for magnetic metals and some other magnets set the film's thinning and inner displacements and each slab's far face, which DFT holds as they are. r²SCAN+rVV10 in our DFT code (PAW, 480 eV, dipole correction) relaxed up to 6 Å on each side of the interface, and the same atoms of each slab alone, for up to three pairs of endings. The values are those of the pair with the highest work of separation less the cost of its two cuts, which is the potential's less what the bare slabs gain in DFT. A further search with PET-MAD and D3 then tried Y₂Ge₂O₇(001) with another cut, which needs a doubled cell. Its best pair of endings was relaxed in the same way, with its next if that was within 0.5 J/m², unless the potential put them over 1.5 J/m² behind the first search's best. They're ranked against single points of the first search's leading pair on that build, whose relaxed bare film they use where they share it. In that ranking the cuts' costs are from the bare slabs' DFT energies, with the potential's allowance for one face of a slab having relaxed more than the other. Any lead of under 0.4 J/m² then counts as a tie. Band edges are those of the unstrained bulk crystals in HSE06, plus any spin–orbit shift, lined up by the atoms' potentials in each slab's middle, and followed to the interface along any field there. The spin–orbit shifts of Y₂Ge₂O₇ are from r²SCAN in VASP.", "check_against_measurements": {"summary": "The barriers were compared with published measurements on 249 pairs, whatever face was measured and with a pair's two barriers related by its measured gap, and were 0.45 eV off for electrons and 0.53 for holes (root mean square), with the largest misses on wide gaps. Their differences between two substrates under one metal beat predicting none, though for electrons only narrowly without the gaps of over 5 eV, but those between two metals on one substrate didn't: they were 0.44 eV off against 0.38, though 70% of those measured at 0.2 eV or more had the right sign. The works were compared with those of 62 pairs, mostly from liquid drops on ceramics or glass and then raised by 28% (the median by which the solid metals' calculated surface energies exceed their liquids' measured surface tensions), and were 0.76 J/m² too high on average, most of all on nitrides, SiC and diamond, and their differences were worse than predicting none (1.04 against 0.54 J/m²). The dipole is unchecked. Where two metals' barriers were calculated to differ by 0.65 eV or more, the measured difference was typically a third of that, so a ranking of metals is the calculation's, and may not hold in real contacts. The 25 electron barriers that were calculated at 0.6 eV or less, with 1.5 eV or more for holes, were 0.5 eV too low on average. About a fifth of the library was added after this comparison: most of its magnets, ordered alloys and semimetals, every crystal of over 24 atoms, and those with Pr, Nd or a noble gas. Eleven electron barriers with those metals, seven of them Cr's, were then 0.77 eV off, or 0.43 without Cr on BN, which was 2.2 eV too low. Three more were stopped unfinished.", "properties": {"electron barrier": {"bar": "missed, with an error in a change of substrate of 0.63 eV, against a bar of 0.40 and 1.31 for predicting no change", "least_change_taken_as_resolved": "0.65 eV"}, "hole barrier": {"bar": "missed, with an error in a change of substrate of 0.80 eV, against a bar of 0.40 and 1.71 for predicting no change", "least_change_taken_as_resolved": "0.8 eV"}}, "failed": {"a barrier's change between two metals on one substrate": "an error of 0.44 eV, against a bar of 0.40 and 0.38 for predicting no change", "work of separation": "an error in a change of 1.04 J/m², against a bar of 0.45 and 0.54 for predicting no change"}}, "known_limit": "Against measurements of liquid metals on crystals with a gap, this method's works of separation did worse than predicting no change. They are those of ideal, clean faces, and can be many times the measured ones, above all on diamond, SiC and nitrides.", "warnings": ["Only those faces of Y₂Ge₂O₇ that have small cells were tried, so it may have one of lower energy.", "Nothing tests how far the two crystals would react in time, or whether this interface could be grown. Other faces, endings or oxygen contents can give very different values."], "caution": "Some of these results are doubtful; see the notes after them.", "substrate": {"formula": "Y2Ge2O7", "space_group": "P4_32_12", "lattice_lengths_A": [6.799, 6.799, 12.379], "face": "(001)", "cells_in_the_ending": 2, "outer_planes_before_relaxing": "O, O₂ at 0.6 Å, O₂ at 0.9 Å, Y₄Ge₄O₄ at 1.5 Å", "on_the_relaxed_bare_face": "each element's outermost atom lies at a depth of 0.0 Å for O, 1.1 Å for Ge and 1.1 Å for Y", "hse06_gap_eV": 5.83, "r2scan_rvv10_gap_without_spin_orbit_coupling_eV": 4.65, "spin_orbit_coupling_included": true, "bare_ionisation_energy_eV": 8.78, "bare_electron_affinity_eV": 2.95}, "film": {"formula": "HfH2", "space_group": "I4/mmm", "lattice_lengths_A": [3.45, 3.45, 4.309], "face": "(112)", "cells_in_the_ending": 1, "outer_planes_before_relaxing": "HfH₂, HfH₂ at 1.6 Å", "on_the_relaxed_bare_face": "each element's outermost atom lies at a depth of 0.0 Å for H and 0.3 Å for Hf", "note": "The lattice lengths are the unstrained crystal's, and the bare levels the strained film's.", "bare_work_function_eV": 3.35}, "fit": "6 cells of HfH₂(112) on 2 of Y₂Ge₂O₇(001), with [11-1] along [110], in 92.5 Å² and 258 atoms; the film is strained by −1.5% and −1.5% in the plane and +2.1% along its normal", "values": {"electron_barrier_eV": 0.79, "hole_barrier_eV": 5.05, "work_of_separation_J_per_m2": 2.01, "shortest_distance_across_A": 2.02, "interface_dipole_eV": -0.38}, "standard_errors": {}, "definitions": {"electron_barrier_eV": "The substrate's conduction edge less the Fermi level.", "hole_barrier_eV": "The Fermi level less the substrate's valence edge.", "work_of_separation_J_per_m2": "The energy to part the interface into two relaxed slabs, with the film still strained.", "shortest_distance_across_A": "The shortest distance between an atom of the substrate and one of the film.", "interface_dipole_eV": "How far joining raises the film's levels against the substrate's, from where a common vacuum level puts them."}, "search": ["the learned potential PET-MAD, with D3's dispersion, relaxed 32 placings in its first search and 32 more in its further one, and has a work of separation of 2.12 J/m² for the reported placing", "Y₂Ge₂O₇(001) is made neutral by a partly filled outer plane, and ends, before relaxing and in 2 cells of its face, in O, O₂ at 0.6 Å, O₂ at 0.9 Å, Y₄Ge₄O₄ at 1.5 Å", "HfH₂ ends, before relaxing and in one cell of its face, in HfH₂, HfH₂ at 1.6 Å"], "other_endings": ["in the same functional, on the earlier build, with Y₂Ge₂O₇ ending in O, O at 0.3 Å, YGeO at 0.9 Å, O at 2.5 Å (the cut goes through a plane of Y₂Ge₂O₂, and leaves it partly filled, with YGeO) (in 1 cell of its face), which ranks 0.93 J/m² behind: electron barrier 0.41 eV, hole barrier 5.42 eV, dipole −0.04 eV and work of separation 1.56 J/m², with a bare ionisation energy of 8.81 eV for Y₂Ge₂O₇ and Hf–O nearest across (its joined cell's furthest atom, of O, moved 2.74 Å; less sure, for charge in r²SCAN's own bands, a rearranged joined cell and a rearranged bare slab)"], "bonding": "shortest distance across 2.02 Å (Hf–O, the film's atom first); contacts within 1.17 times their covalent radii and 0.7 Å of both atoms' shortest: Hf–O 5.4 per nm² at 2.02–2.30 Å, Hf–Ge 1.1 per nm² at 2.87 Å", "structure": {"cell_A": [[6.799, 6.799, 0.0], [-6.799, 6.799, 0.0], [0.0, 0.0, 43.2]], "symbols": "O O O O O Y Y Ge Ge O O O O Ge Ge Y Y O O O O O O O O O O Y Y Ge Ge O O O O Ge Ge Y Y O O O O O O O O O O Y Y Ge Ge O O O O Ge Ge Y Y O O O O O O O O O O Y Y Ge Ge O O O O Ge Ge Y Y O O O O O O O O O O Y Y Ge Ge O O O O Ge Ge Y Y O O O O O O O O O O Y Y Ge Ge O O O O Ge Ge Y Y O O O O O Hf H H Hf H H Hf H H Hf H H Hf H H Hf H H Hf H H Hf H H Hf H H Hf H H Hf H H Hf H H Hf H H Hf H H Hf H H Hf H H Hf H H Hf H H Hf H H Hf H H Hf H H Hf H H Hf H H Hf H H Hf H H Hf H H Hf H H Hf H H Hf H H Hf H H Hf H H Hf H H Hf H H Hf H H Hf H H Hf H H Hf H H Hf H H Hf H H Hf H H Hf H H Hf H H", "substrate_atoms": 132, "positions_from_the_learned_potential_A": [[1.19, 1.88, 6.72], [-2.47, 7.95, 7.07], [4.1, 7.95, 7.02], [-1.12, 10.64, 7.45], [-1.27, 3.81, 7.48], [4.43, 5.97, 7.88], [-2.37, 5.89, 7.83], [-2.4, 9.48, 7.84], [-2.57, 2.65, 7.83], [3.14, 3.95, 7.8], [-3.82, 3.91, 7.67], [-0.17, 13.12, 7.89], [-0.11, 6.18, 7.9], [-5.7, 7.54, 8.0], [0.87, 7.21, 8.84], [0.9, 3.75, 7.89], [0.87, 11.09, 8.19], [2.39, 6.36, 8.9], [-4.51, 6.34, 8.64], [0.97, 2.02, 9.24], [0.99, 8.93, 8.98], [-2.08, 8.91, 9.54], [4.56, 8.88, 9.53], [4.74, 5.83, 10.1], [-2.14, 5.75, 10.06], [0.48, 4.47, 10.5], [0.46, 11.31, 10.44], [2.68, 5.71, 11.0], [-4.24, 5.82, 10.95], [-0.64, 12.57, 11.08], [-0.71, 5.63, 11.02], [-6.23, 6.98, 11.25], [0.38, 7.04, 10.7], [2.92, 3.58, 11.22], [2.87, 10.43, 11.19], [-2.7, 9.12, 11.15], [4.06, 9.15, 11.17], [0.88, 2.39, 11.32], [0.86, 9.27, 11.27], [-3.77, 7.86, 11.81], [2.9, 7.9, 11.79], [-1.25, 9.23, 12.12], [-1.25, 2.43, 12.12], [-1.34, 12.26, 12.67], [-1.34, 5.46, 12.67], [2.43, 5.55, 13.22], [-4.37, 5.55, 13.22], [1.1, 2.97, 13.55], [1.1, 9.77, 13.55], [-4.4, 7.64, 14.09], [2.4, 7.64, 14.09], [2.36, 4.08, 14.15], [2.36, 10.88, 14.15], [-3.19, 9.67, 14.2], [3.61, 9.67, 14.2], [0.21, 0.53, 14.23], [0.21, 7.33, 14.23], [5.76, 6.12, 14.29], [-1.04, 6.12, 14.29], [-1.0, 9.35, 14.35], [-1.0, 2.55, 14.35], [-2.3, 7.23, 14.89], [4.5, 7.23, 14.89], [-0.97, 11.45, 15.21], [-0.97, 4.65, 15.21], [2.06, 4.74, 15.77], [-4.74, 4.74, 15.77], [-4.65, 7.77, 16.32], [2.15, 7.77, 16.32], [-0.43, 9.1, 16.65], [-0.43, 2.3, 16.65], [-2.55, 7.8, 17.18], [4.24, 7.8, 17.18], [0.68, 1.04, 17.24], [0.68, 7.84, 17.24], [6.27, 6.59, 17.3], [-0.53, 6.59, 17.3], [-2.87, 9.99, 17.33], [-2.87, 3.19, 17.33], [2.72, 4.44, 17.38], [-4.08, 4.44, 17.38], [-0.85, 11.2, 17.44], [-0.85, 4.4, 17.44], [3.83, 5.7, 17.98], [-2.97, 5.7, 17.98], [1.25, 4.37, 18.31], [1.25, 11.17, 18.31], [1.34, 1.34, 18.86], [1.34, 8.14, 18.86], [-2.47, 8.02, 19.46], [4.38, 8.03, 19.56], [-1.17, 10.58, 19.79], [-1.17, 3.87, 19.72], [4.42, 5.87, 20.31], [-2.43, 5.93, 20.31], [-2.41, 9.46, 20.41], [-2.34, 2.74, 20.38], [3.16, 3.88, 20.56], [-3.66, 3.84, 20.6], [-0.21, 13.01, 20.34], [-0.27, 6.26, 20.38], [-5.8, 7.44, 20.45], [0.99, 7.44, 20.43], [0.97, 4.21, 20.44], [0.92, 10.98, 20.53], [2.26, 6.31, 20.98], [-4.52, 6.38, 21.12], [0.82, 2.12, 21.35], [0.67, 8.84, 21.42], [-2.25, 8.73, 22.03], [-1.84, 2.42, 22.11], [4.65, 5.68, 22.63], [-2.17, 5.82, 22.69], [0.51, 4.64, 22.58], [0.44, 11.24, 22.78], [2.52, 5.65, 23.19], [-4.42, 5.73, 23.34], [-0.68, 12.43, 23.76], [-0.69, 5.51, 23.53], [-6.36, 7.01, 23.33], [0.41, 6.7, 24.29], [2.49, 3.38, 23.66], [2.7, 10.36, 23.84], [-3.01, 9.04, 23.59], [3.75, 9.04, 23.4], [0.23, 2.36, 23.48], [0.64, 9.14, 23.62], [-3.76, 7.62, 24.39], [2.5, 7.85, 23.24], [-1.54, 9.42, 24.51], [4.8, 8.45, 24.65], [-0.91, 4.14, 24.63], [-0.15, 4.82, 36.11], [1.82, 5.07, 36.48], [-3.3, 10.18, 36.48], [2.52, 4.09, 34.76], [-4.57, 8.93, 34.63], [0.56, 3.8, 34.63], [-0.43, 4.54, 33.0], [1.58, 4.79, 33.04], [-3.58, 9.95, 33.05], [2.28, 3.85, 31.39], [-4.79, 8.65, 31.39], [0.28, 3.58, 31.39], [-0.66, 4.31, 29.8], [1.35, 4.58, 29.71], [-3.8, 9.73, 29.71], [2.11, 3.68, 28.0], [-4.95, 8.48, 28.08], [0.14, 3.38, 28.18], [-0.8, 4.19, 26.66], [1.19, 4.52, 26.33], [-3.83, 9.56, 26.38], [-3.55, 8.22, 36.11], [-1.58, 8.47, 36.48], [0.1, 6.79, 36.48], [-0.88, 7.49, 34.76], [-1.17, 5.53, 34.63], [-2.84, 7.2, 34.63], [-3.83, 7.94, 33.0], [-1.82, 8.19, 33.04], [-0.18, 6.55, 33.05], [-1.12, 7.25, 31.39], [-1.39, 5.25, 31.39], [-3.12, 6.98, 31.39], [-4.05, 7.72, 29.77], [-2.06, 8.0, 29.76], [-0.38, 6.32, 29.75], [-1.33, 7.07, 28.09], [-1.63, 5.09, 28.18], [-3.32, 6.77, 28.1], [-4.17, 7.56, 26.48], [-2.17, 7.84, 26.48], [-0.63, 6.17, 26.48], [2.12, 7.09, 36.11], [4.08, 7.34, 36.48], [-1.03, 12.45, 36.48], [4.79, 6.36, 34.76], [-2.31, 11.2, 34.63], [2.83, 6.06, 34.63], [1.83, 6.81, 33.0], [3.85, 7.06, 33.04], [-1.32, 12.22, 33.05], [4.55, 6.12, 31.39], [-2.52, 10.92, 31.39], [2.55, 5.85, 31.39], [1.61, 6.58, 29.74], [3.61, 6.84, 29.72], [-1.53, 12.01, 29.71], [4.31, 5.92, 28.01], [-2.72, 10.74, 28.08], [2.31, 5.69, 28.01], [1.33, 6.51, 26.43], [3.33, 6.62, 26.18], [-1.67, 11.83, 26.39], [-1.28, 10.49, 36.11], [0.68, 10.74, 36.48], [2.37, 9.05, 36.48], [1.39, 9.76, 34.76], [1.09, 7.8, 34.63], [-0.57, 9.46, 34.63], [-1.57, 10.21, 33.0], [0.45, 10.46, 33.04], [2.08, 8.82, 33.05], [1.15, 9.52, 31.39], [0.88, 7.52, 31.39], [-0.85, 9.25, 31.39], [-1.79, 9.99, 29.77], [0.22, 10.23, 29.7], [1.86, 8.59, 29.71], [0.98, 9.33, 28.0], [0.69, 7.35, 28.09], [-1.0, 9.05, 28.13], [-1.82, 9.83, 26.53], [0.19, 10.16, 26.27], [1.8, 8.49, 26.22], [-2.42, 2.55, 36.11], [-0.45, 2.81, 36.48], [-5.57, 7.92, 36.48], [0.25, 1.83, 34.76], [-0.04, 13.47, 34.63], [5.09, 8.33, 34.63], [4.1, 9.07, 33.0], [-0.69, 2.52, 33.04], [-5.85, 7.68, 33.05], [0.01, 1.59, 31.39], [-0.25, 13.19, 31.39], [4.81, 8.12, 31.39], [3.87, 8.85, 29.76], [-0.92, 2.31, 29.76], [-6.04, 7.43, 29.76], [-0.14, 1.39, 28.1], [-0.47, 13.01, 28.1], [4.66, 7.9, 28.14], [3.85, 8.6, 26.51], [-0.94, 2.22, 26.55], [-6.19, 7.36, 26.33], [-5.82, 5.95, 36.11], [-3.85, 6.21, 36.48], [-2.17, 4.52, 36.48], [-3.15, 5.23, 34.76], [3.36, 10.07, 34.63], [1.69, 11.73, 34.63], [0.7, 12.47, 33.0], [-4.09, 5.92, 33.04], [-2.45, 4.29, 33.05], [-3.39, 4.99, 31.39], [3.15, 9.79, 31.39], [1.41, 11.52, 31.39], [0.47, 12.24, 29.75], [-4.32, 5.71, 29.72], [-2.67, 4.06, 29.73], [-3.6, 4.76, 28.03], [2.96, 9.58, 28.07], [1.22, 11.32, 28.06], [0.28, 12.16, 26.5], [-4.52, 5.57, 26.18], [-2.77, 3.83, 26.45]], "relaxed_positions_A": [[1.19, 1.88, 6.72], [-2.47, 7.95, 7.07], [4.1, 7.95, 7.02], [-1.12, 10.64, 7.45], [-1.27, 3.81, 7.48], [4.43, 5.97, 7.88], [-2.37, 5.89, 7.83], [-2.4, 9.48, 7.84], [-2.57, 2.65, 7.83], [3.14, 3.95, 7.8], [-3.82, 3.91, 7.67], [-0.17, 13.12, 7.89], [-0.11, 6.18, 7.9], [-5.7, 7.54, 8.0], [0.87, 7.21, 8.84], [0.9, 3.75, 7.89], [0.87, 11.09, 8.19], [2.39, 6.36, 8.9], [-4.51, 6.34, 8.64], [0.97, 2.02, 9.24], [0.99, 8.93, 8.98], [-2.08, 8.91, 9.54], [4.56, 8.88, 9.53], [4.74, 5.83, 10.1], [-2.14, 5.75, 10.06], [0.48, 4.47, 10.5], [0.46, 11.31, 10.44], [2.68, 5.71, 11.0], [-4.24, 5.82, 10.95], [-0.64, 12.57, 11.08], [-0.71, 5.63, 11.02], [-6.23, 6.98, 11.25], [0.38, 7.04, 10.7], [2.92, 3.58, 11.22], [2.87, 10.43, 11.19], [-2.7, 9.12, 11.15], [4.06, 9.15, 11.17], [0.88, 2.39, 11.32], [0.86, 9.27, 11.27], [-3.77, 7.86, 11.81], [2.9, 7.9, 11.79], [-1.25, 9.23, 12.12], [-1.25, 2.43, 12.12], [-1.34, 12.26, 12.67], [-1.34, 5.46, 12.67], [2.43, 5.55, 13.22], [-4.37, 5.55, 13.22], [1.1, 2.97, 13.55], [1.1, 9.77, 13.55], [-4.4, 7.64, 14.09], [2.4, 7.64, 14.09], [2.36, 4.08, 14.15], [2.36, 10.88, 14.15], [-3.19, 9.67, 14.2], [3.61, 9.67, 14.2], [0.21, 0.53, 14.23], [0.21, 7.33, 14.23], [5.76, 6.12, 14.29], [-1.04, 6.12, 14.29], [-1.0, 9.35, 14.35], [-1.0, 2.55, 14.35], [-2.3, 7.23, 14.89], [4.5, 7.23, 14.89], [-0.97, 11.45, 15.21], [-0.97, 4.65, 15.21], [2.06, 4.74, 15.77], [-4.74, 4.74, 15.77], [-4.65, 7.77, 16.32], [2.15, 7.77, 16.32], [-0.43, 9.1, 16.65], [-0.43, 2.3, 16.65], [-2.55, 7.8, 17.18], [4.24, 7.8, 17.18], [0.68, 1.04, 17.24], [0.68, 7.84, 17.24], [6.27, 6.59, 17.3], [-0.53, 6.59, 17.3], [-2.87, 9.99, 17.33], [-2.87, 3.19, 17.33], [2.72, 4.44, 17.38], [-4.08, 4.44, 17.38], [-0.85, 11.2, 17.44], [-0.85, 4.4, 17.44], [3.83, 5.7, 17.98], [-2.97, 5.7, 17.98], [1.25, 4.37, 18.31], [1.25, 11.17, 18.31], [1.34, 1.34, 18.86], [1.34, 8.14, 18.86], [-2.45, 8.02, 19.4], [4.39, 8.03, 19.52], [-1.15, 10.57, 19.76], [-1.15, 3.87, 19.68], [4.42, 5.88, 20.35], [-2.43, 5.95, 20.34], [-2.41, 9.46, 20.36], [-2.33, 2.74, 20.35], [3.17, 3.89, 20.46], [-3.66, 3.85, 20.54], [-0.22, 13.0, 20.3], [-0.27, 6.25, 20.34], [-5.81, 7.44, 20.47], [0.99, 7.44, 20.45], [0.99, 4.21, 20.46], [0.93, 10.96, 20.55], [2.26, 6.31, 20.97], [-4.52, 6.37, 21.09], [0.84, 2.14, 21.34], [0.65, 8.83, 21.44], [-2.32, 8.67, 21.95], [-1.82, 2.45, 22.06], [4.65, 5.67, 22.63], [-2.17, 5.83, 22.67], [0.51, 4.65, 22.56], [0.44, 11.23, 22.76], [2.52, 5.68, 23.24], [-4.43, 5.75, 23.34], [-0.66, 12.44, 23.73], [-0.69, 5.51, 23.52], [-6.4, 7.03, 23.2], [0.45, 6.68, 24.28], [2.5, 3.4, 23.58], [2.73, 10.39, 23.81], [-3.01, 9.04, 23.53], [3.77, 9.07, 23.36], [0.26, 2.37, 23.48], [0.7, 9.16, 23.7], [-3.8, 7.66, 24.33], [2.53, 7.88, 23.16], [-1.56, 9.43, 24.44], [4.83, 8.49, 24.61], [-0.93, 4.14, 24.59], [-0.09, 4.88, 36.1], [1.87, 5.13, 36.47], [-3.24, 10.24, 36.47], [2.58, 4.15, 34.75], [-4.52, 8.99, 34.62], [0.62, 3.86, 34.62], [-0.38, 4.6, 32.99], [1.64, 4.85, 33.04], [-3.53, 10.01, 33.04], [2.34, 3.91, 31.38], [-4.73, 8.71, 31.38], [0.34, 3.64, 31.38], [-0.65, 4.31, 29.78], [1.38, 4.58, 29.68], [-3.79, 9.76, 29.68], [2.09, 3.67, 27.91], [-4.94, 8.45, 28.03], [0.12, 3.38, 28.14], [-0.87, 4.17, 26.61], [1.14, 4.51, 26.29], [-3.82, 9.52, 26.34], [-3.49, 8.28, 36.1], [-1.53, 8.53, 36.47], [0.16, 6.84, 36.47], [-0.82, 7.55, 34.75], [-1.12, 5.59, 34.62], [-2.78, 7.26, 34.62], [-3.78, 8.0, 32.99], [-1.76, 8.25, 33.04], [-0.13, 6.61, 33.04], [-1.06, 7.31, 31.38], [-1.33, 5.31, 31.38], [-3.06, 7.04, 31.38], [-4.04, 7.74, 29.74], [-2.03, 8.01, 29.73], [-0.37, 6.34, 29.74], [-1.34, 7.05, 28.04], [-1.64, 5.08, 28.18], [-3.34, 6.78, 28.08], [-4.2, 7.48, 26.41], [-2.19, 7.82, 26.44], [-0.65, 6.15, 26.44], [2.17, 7.14, 36.1], [4.14, 7.4, 36.47], [-0.98, 12.51, 36.47], [4.84, 6.42, 34.75], [-2.25, 11.26, 34.62], [2.88, 6.12, 34.62], [1.89, 6.87, 32.99], [3.9, 7.12, 33.04], [-1.26, 12.28, 33.04], [4.6, 6.18, 31.38], [-2.46, 10.98, 31.38], [2.6, 5.91, 31.38], [1.63, 6.6, 29.72], [3.64, 6.85, 29.69], [-1.54, 12.03, 29.68], [4.3, 5.89, 27.96], [-2.72, 10.71, 28.05], [2.31, 5.67, 27.96], [1.29, 6.51, 26.4], [3.29, 6.6, 26.05], [-1.68, 11.79, 26.37], [-1.23, 10.54, 36.1], [0.74, 10.8, 36.47], [2.42, 9.11, 36.47], [1.44, 9.82, 34.75], [1.15, 7.86, 34.62], [-0.52, 9.52, 34.62], [-1.51, 10.27, 32.99], [0.5, 10.52, 33.04], [2.14, 8.88, 33.04], [1.2, 9.58, 31.38], [0.94, 7.58, 31.38], [-0.8, 9.31, 31.38], [-1.78, 10.01, 29.74], [0.25, 10.24, 29.67], [1.87, 8.62, 29.68], [0.97, 9.33, 27.93], [0.67, 7.34, 28.07], [-1.01, 9.06, 28.11], [-1.83, 9.79, 26.48], [0.17, 10.17, 26.19], [1.77, 8.48, 26.14], [-2.36, 2.61, 36.1], [-0.39, 2.87, 36.47], [-5.51, 7.98, 36.47], [0.31, 1.89, 34.75], [0.02, 13.52, 34.62], [5.15, 8.39, 34.62], [4.16, 9.13, 32.99], [-0.63, 2.58, 33.04], [-5.79, 7.74, 33.04], [0.07, 1.65, 31.38], [-0.2, 13.25, 31.38], [4.87, 8.18, 31.38], [3.88, 8.87, 29.73], [-0.89, 2.31, 29.72], [-6.04, 7.46, 29.72], [-0.14, 1.38, 28.0], [-0.48, 13.0, 28.06], [4.63, 7.89, 28.11], [3.81, 8.54, 26.45], [-1.03, 2.22, 26.54], [-6.21, 7.36, 26.26], [-5.76, 6.01, 36.1], [-3.79, 6.27, 36.47], [-2.11, 4.58, 36.47], [-3.09, 5.29, 34.75], [3.42, 10.13, 34.62], [1.75, 11.79, 34.62], [0.76, 12.53, 32.99], [-4.03, 5.98, 33.04], [-2.39, 4.34, 33.04], [-3.33, 5.04, 31.38], [3.2, 9.85, 31.38], [1.47, 11.58, 31.38], [0.48, 12.25, 29.74], [-4.31, 5.72, 29.7], [-2.67, 4.09, 29.71], [-3.63, 4.76, 27.98], [2.96, 9.55, 28.02], [1.2, 11.32, 28.0], [0.26, 12.18, 26.44], [-4.53, 5.52, 26.12], [-2.82, 3.79, 26.42]], "largest_force_eV_per_A": 0.039}, "notes_on_the_results": {"warnings": ["Y₂Ge₂O₇'s bare levels, and so the dipole, are those of its partly filled plane, and may be far from a real surface's. So may the line-up, where the crystals hardly bond.", "The joined cell has rearranged, moving an atom of O in Y₂Ge₂O₇ by 1.5 Å, and another search could end elsewhere.", "The comparison with measurements was made on an earlier build than this pair's runs, and wasn't repeated on theirs."]}, "run_times": ["structure search with the learned potential PET-MAD and D3 (258 atoms): 860 s on 16 vCPUs (AMD EPYC).", "r²SCAN+rVV10 potentials and edges of a bulk crystal in our DFT code (44 atoms): 14 s on 16 vCPUs (AMD EPYC).", "HSE06 band edges of a bulk crystal in our DFT code (44 atoms): 17 s on 60 vCPUs (AMD EPYC).", "r²SCAN+rVV10 relaxation of a slab in our DFT code, 3 runs (126 to 258 atoms): 118 to 1,923 s each on 16 vCPUs (Intel Xeon).", "r²SCAN+rVV10 single point of a slab in our DFT code (258 atoms): 547 s on 60 vCPUs (Intel Xeon).", "r²SCAN+rVV10 single point of a slab in our DFT code, 2 runs (126 to 132 atoms): 106 to 263 s each on 16 vCPUs (Intel Xeon).", "structure search with the learned potential PET-MAD and D3 (258 atoms): 823 s on 16 vCPUs (AMD EPYC).", "r²SCAN+rVV10 single point of a slab in our DFT code, 2 runs (258 atoms): 426 to 531 s each on 32 vCPUs (AMD EPYC).", "r²SCAN+rVV10 single point of a slab in our DFT code, 3 runs (126 to 132 atoms): 42 to 226 s each on 16 vCPUs (AMD EPYC, Intel Xeon).", "potentials and band edges of a bulk crystal in our DFT code, in r²SCAN+rVV10 (44 atoms): 11 s on 16 vCPUs (Intel Xeon).", "r²SCAN+rVV10 relaxation of a slab in our DFT code (258 atoms): 516 s on 32 vCPUs (Intel Xeon).", "r²SCAN+rVV10 relaxation of a slab in our DFT code (132 atoms): 284 s on 16 vCPUs (Intel Xeon).", "energies of bare slabs, with their faces cut and relaxed, in the learned potential PET-MAD with D3 (132 atoms): 100 s on 4 vCPUs (Intel Xeon).", "HSE06 band edges of Y₂Ge₂O₇, at listed points and over the zone, in our DFT code (44 atoms): 32 s on 16 vCPUs (AMD EPYC)."]}